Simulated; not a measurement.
{"material": "Fm-3m KH(100) on F-43m ZnSe(100)", "family": "junctions of semiconductors and insulators", "design": {"substrate": "ZnSe", "film": "KH", "fit": 1}, "method": "One abrupt interface between two stoichiometric slabs in vacuum, at 0 K, with the film strained to the substrate. Indices are on the axes of each space group's standard setting. Each crystal was relaxed beforehand in r²SCAN+rVV10 in VASP. The learned potential PET-MAD ranked its faces and endings, and with D3 chose the arrangement, and but for magnetic metals and some other magnets set the film's thinning and inner displacements and each slab's far face, which DFT holds as they are. r²SCAN+rVV10 in our DFT code (PAW, 480 eV, dipole correction) relaxed up to 6 Å on each side of the interface, and the same atoms of each slab alone, for up to three pairs of endings. The values are those of the pair with the highest work of separation less the cost of its two cuts, which is the potential's less what the bare slabs gain in DFT. Band edges are those of the unstrained bulk crystals in HSE06, plus any spin–orbit shift from r²SCAN in VASP, lined up by the atoms' potentials in each slab's middle, and followed to the interface along any field there.", "check_against_measurements": {"summary": "The valence offsets were compared with published measurements on 103 pairs, whatever face was measured, and the conduction offsets on 40, many of them derived from measured gaps. They were 0.91 and 0.93 eV off (root mean square). Half of the valence offsets were within 0.38 eV, but 19 missed by over 1 eV, and the worst by 3.9 eV. Sorted afterwards, those with a face that is said to be made neutral by a partly filled plane, or with a warning of a field, did no better than predicting no change, and those with a gap of over 6 eV were about 1.2 eV off. The work and the dipole are unchecked. About a fifth of the library was added after this comparison: most of its magnets, ordered alloys and semimetals, every crystal of over 24 atoms, and those with Pr, Nd or a noble gas.", "properties": {"valence offset": {"bar": "missed, with a mean error in a change of 0.92 eV, against a bar of 0.35 and 1.76 for predicting no change", "least_change_taken_as_resolved": "0.95 eV"}, "conduction offset": {"bar": "missed, with a mean error in a change of 0.70 eV, against a bar of 0.35 and 1.42 for predicting no change", "least_change_taken_as_resolved": "0.95 eV"}}}, "known_limit": "Our DFT code often warns that a k-mesh, which is shifted off Γ, lacks the crystal's symmetry. For 107 bulk crystals with that warning, the HSE06 gaps were within 0.1 eV of VASP's. Its effect on the slabs is untested.", "warnings": ["Nothing tests how far the two crystals would react in time, or whether this interface could be grown. Other faces, endings or oxygen contents can give very different values."], "caution": "Some of these results are doubtful; see the notes after them.", "substrate": {"formula": "ZnSe", "space_group": "F-43m", "lattice_lengths_A": [5.645, 5.645, 5.645], "face": "(100)", "cells_in_the_ending": 2, "outer_planes_before_relaxing": "Zn, Se₂ at 1.4 Å, Zn₂ at 2.8 Å", "on_the_relaxed_bare_face": "each element's outermost atom lies at a depth of 0.0 Å for Zn and 0.1 Å for Se", "hse06_gap_eV": 2.34, "r2scan_rvv10_gap_without_spin_orbit_coupling_eV": 1.87, "spin_orbit_coupling_included": true, "bare_ionisation_energy_eV": 5.85, "bare_electron_affinity_eV": 3.51}, "film": {"formula": "KH", "space_group": "Fm-3m", "lattice_lengths_A": [5.623, 5.623, 5.623], "face": "(100)", "cells_in_the_ending": 1, "outer_planes_before_relaxing": "KH, KH at 2.8 Å", "on_the_relaxed_bare_face": "each element's outermost atom lies at a depth of 0.0 Å for K and 0.0 Å for H", "note": "The lattice lengths are the unstrained crystal's, and the bare levels the strained film's.", "hse06_gap_eV": 4.51, "r2scan_rvv10_gap_without_spin_orbit_coupling_eV": 3.82, "spin_orbit_coupling_included": false, "bare_ionisation_energy_eV": 4.44, "bare_electron_affinity_eV": -0.06}, "fit": "2 cells of KH(100) on 2 of ZnSe(100), with [010] along [001], in 31.9 Å² and 56 atoms; the film is strained by +0.4% and +0.4% in the plane and +0.1% along its normal", "values": {"valence_offset_eV": -1.16, "conduction_offset_eV": 1.0, "work_of_separation_J_per_m2": 0.79, "shortest_distance_across_A": 1.69, "interface_dipole_eV": -2.57, "alignment": "straddling (type I), with the lower conduction edge in ZnSe and the higher valence edge in ZnSe"}, "standard_errors": {}, "definitions": {"valence_offset_eV": "The film's valence edge less the substrate's.", "conduction_offset_eV": "The film's conduction edge less the substrate's.", "work_of_separation_J_per_m2": "The energy to part the interface into two relaxed slabs, with the film still strained.", "shortest_distance_across_A": "The shortest distance between an atom of the substrate and one of the film.", "interface_dipole_eV": "How far joining raises the film's levels against the substrate's, from where a common vacuum level puts them."}, "search": ["the learned potential PET-MAD, with D3's dispersion, relaxed 32 placings of 2 pairs of endings, and has a work of separation of 0.84 J/m² for this one", "ZnSe(100) is made neutral by a partly filled outer plane, and ends, before relaxing and in 2 cells of its face, in Zn, Se₂ at 1.4 Å, Zn₂ at 2.8 Å", "KH ends, before relaxing and in one cell of its face, in KH, KH at 2.8 Å"], "other_endings": ["in the same DFT with ZnSe ending in Se, Zn₂ at 1.4 Å, Se₂ at 2.8 Å, which ranks 0.90 J/m² behind: valence offset +2.11 eV, conduction offset +4.28 eV, dipole −0.68 eV and work of separation 0.18 J/m², with a bare ionisation energy of 7.24 eV for ZnSe and K–Se nearest across (its joined cell's furthest atom, of Zn, moved 0.51 Å; less sure, for charge in r²SCAN's own bands)"], "bonding": "shortest distance across 1.69 Å (H–Zn, the film's atom first); contacts within 1.17 times their covalent radii and 0.7 Å of both atoms' shortest: H–Zn 3.1 per nm² at 1.69 Å, K–Se 12.6 per nm² at 3.43–3.44 Å", "structure": {"cell_A": [[3.991, 3.991, 0.0], [-3.991, 3.991, 0.0], [0.0, 0.0, 50.4]], "symbols": "Zn Se Se Zn Zn Se Se Zn Zn Se Se Zn Zn Se Se Zn Zn Se Se Zn Zn Se Se Zn Zn Se Se Zn K H K H K H K H K H K H K H K H K H K H K H K H K H K H", "substrate_atoms": 28, "positions_from_the_learned_potential_A": [[1.99, 2.0, 6.73], [-0.25, 2.0, 6.85], [0.24, 5.99, 6.85], [3.99, 3.99, 8.32], [-0.0, 3.99, 8.32], [1.99, 3.98, 9.74], [-2.0, 4.0, 9.75], [2.0, 2.0, 11.16], [2.0, 5.99, 11.16], [-0.0, 2.0, 12.57], [-0.0, 5.99, 12.57], [0.0, 0.0, 13.98], [0.0, 3.99, 13.98], [2.0, 3.99, 15.39], [-2.0, 3.99, 15.39], [2.0, 2.0, 16.8], [-2.0, 2.0, 16.8], [0.0, 2.0, 18.21], [0.0, 5.99, 18.21], [-3.99, 3.99, 19.62], [0.0, 3.99, 19.62], [1.99, 3.99, 21.03], [-1.99, 3.99, 21.03], [-1.99, 5.99, 22.43], [-1.99, 1.99, 22.44], [0.01, 1.82, 23.88], [0.0, 6.16, 23.88], [0.01, 3.99, 24.74], [1.98, 5.95, 43.67], [-0.02, 7.95, 43.62], [-0.0, 7.96, 40.86], [-2.01, 5.96, 40.86], [1.98, 5.95, 38.05], [-0.01, 7.95, 38.05], [-0.01, 7.95, 35.23], [-2.01, 5.95, 35.23], [1.98, 5.95, 32.42], [-0.01, 7.95, 32.42], [-0.02, 7.96, 29.68], [1.97, 5.97, 29.6], [-1.99, 2.0, 26.66], [3.98, 3.99, 27.15], [-2.01, 5.95, 43.67], [-0.02, 3.96, 43.62], [-0.0, 3.97, 40.86], [1.98, 5.96, 40.86], [-2.01, 5.95, 38.05], [-0.01, 3.96, 38.05], [-0.01, 3.96, 35.23], [1.98, 5.95, 35.23], [-2.01, 5.95, 32.42], [-0.01, 3.96, 32.42], [-0.02, 3.97, 29.63], [1.97, 1.98, 29.6], [1.99, 2.0, 26.67], [0.01, 3.99, 26.42]], "relaxed_positions_A": [[1.99, 2.0, 6.73], [-0.25, 2.0, 6.85], [0.24, 5.99, 6.85], [3.99, 3.99, 8.32], [-0.0, 3.99, 8.32], [1.99, 3.98, 9.74], [-2.0, 4.0, 9.75], [2.0, 2.0, 11.16], [2.0, 5.99, 11.16], [0.0, 2.0, 12.57], [0.0, 5.99, 12.57], [0.0, 0.0, 13.98], [0.0, 3.99, 13.98], [2.0, 3.99, 15.39], [-2.0, 3.99, 15.39], [2.0, 2.0, 16.8], [-2.0, 2.0, 16.8], [0.0, 2.0, 18.21], [0.0, 5.99, 18.21], [-3.99, 3.99, 19.62], [0.0, 3.99, 19.62], [1.99, 3.99, 21.02], [-1.99, 3.99, 21.02], [-1.99, 5.99, 22.43], [-1.99, 1.99, 22.43], [0.01, 1.82, 23.88], [0.0, 6.16, 23.88], [0.0, 3.99, 24.74], [1.98, 5.96, 43.7], [-0.02, 7.96, 43.65], [-0.0, 7.97, 40.89], [-2.01, 5.97, 40.89], [1.98, 5.96, 38.08], [-0.01, 7.96, 38.08], [-0.01, 7.96, 35.26], [-2.01, 5.96, 35.26], [1.98, 5.96, 32.45], [-0.01, 7.96, 32.45], [-0.01, 7.97, 29.7], [1.98, 5.97, 29.61], [-2.0, 2.0, 26.67], [3.99, 3.99, 27.16], [-2.01, 5.96, 43.7], [-0.02, 3.97, 43.65], [-0.0, 3.97, 40.89], [1.98, 5.97, 40.89], [-2.01, 5.96, 38.08], [-0.01, 3.97, 38.08], [-0.01, 3.97, 35.26], [1.98, 5.96, 35.26], [-2.01, 5.96, 32.45], [-0.01, 3.97, 32.45], [-0.02, 3.97, 29.64], [1.98, 1.98, 29.61], [1.99, 1.99, 26.67], [0.0, 3.99, 26.43]], "largest_force_eV_per_A": 0.011}, "notes_on_the_results": {"warnings": ["ZnSe's bare levels, and so the dipole, are those of its partly filled plane, and may be far from a real surface's. So may the line-up, where the crystals hardly bond.", "Alone, the slab of ZnSe has rearranged, moving an atom of Zn by 1.2 Å. Its bare levels are that slab's, and the work is measured against it."]}, "run_times": ["structure search with the learned potential PET-MAD and D3 (56 atoms): 93 s on 16 vCPUs (Intel Xeon).", "r²SCAN+rVV10 potentials and edges of a bulk crystal in our DFT code, 2 runs (2 atoms): 5 to 6 s each on 16 vCPUs (Intel Xeon).", "HSE06 band edges of a bulk crystal in our DFT code, 2 runs (2 atoms): 4 to 6 s each on 16 vCPUs (AMD EPYC).", "r²SCAN+rVV10 relaxation of a slab in our DFT code, 5 runs (28 to 56 atoms): 25 to 225 s each on 16 vCPUs (Intel Xeon).", "r²SCAN+rVV10 single point of a slab in our DFT code, 5 runs (28 to 56 atoms): 12 to 113 s each on 16 vCPUs (AMD EPYC, Intel Xeon)."]}